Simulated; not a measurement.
{"material": "I-42d ZnSiAs₂(100) on P6₃/mmc CuAlO₂(10-10)", "family": "junctions of semiconductors and insulators", "design": {"substrate": "CuAlO2 P6_3/mmc", "film": "ZnSiAs2", "fit": 1}, "method": "One abrupt interface between two stoichiometric slabs in vacuum, at 0 K, with the film strained to the substrate. Indices are on the axes of each space group's standard setting. Each crystal was relaxed beforehand in r²SCAN+rVV10 in VASP. The learned potential PET-MAD ranked its faces and endings, and with D3 chose the arrangement, and but for magnetic metals and some other magnets set the film's thinning and inner displacements and each slab's far face, which DFT holds as they are. r²SCAN+rVV10 in our DFT code (PAW, 480 eV, dipole correction) relaxed up to 6 Å on each side of the interface, and the same atoms of each slab alone, for up to three pairs of endings. The values are those of the pair with the highest work of separation less the cost of its two cuts, which is the potential's less what the bare slabs gain in DFT. Band edges are those of the unstrained bulk crystals in HSE06, plus any spin–orbit shift from r²SCAN in VASP, lined up by the atoms' potentials in each slab's middle, and followed to the interface along any field there.", "check_against_measurements": {"summary": "The valence offsets were compared with published measurements on 103 pairs, whatever face was measured, and the conduction offsets on 40, many of them derived from measured gaps. They were 0.91 and 0.93 eV off (root mean square). Half of the valence offsets were within 0.38 eV, but 19 missed by over 1 eV, and the worst by 3.9 eV. Sorted afterwards, those with a face that is said to be made neutral by a partly filled plane, or with a warning of a field, did no better than predicting no change, and those with a gap of over 6 eV were about 1.2 eV off. The work and the dipole are unchecked. About a fifth of the library was added after this comparison: most of its magnets, ordered alloys and semimetals, every crystal of over 24 atoms, and those with Pr, Nd or a noble gas.", "properties": {"valence offset": {"bar": "missed, with a mean error in a change of 0.92 eV, against a bar of 0.35 and 1.76 for predicting no change", "least_change_taken_as_resolved": "0.95 eV"}, "conduction offset": {"bar": "missed, with a mean error in a change of 0.70 eV, against a bar of 0.35 and 1.42 for predicting no change", "least_change_taken_as_resolved": "0.95 eV"}}}, "warnings": ["Nothing tests how far the two crystals would react in time, or whether this interface could be grown. Other faces, endings or oxygen contents can give very different values."], "caution": "Some of these results are doubtful; see the notes after them.", "substrate": {"formula": "CuAlO2", "space_group": "P6_3/mmc", "lattice_lengths_A": [2.834, 2.834, 11.297], "face": "(10-10)", "cells_in_the_ending": 1, "outer_planes_before_relaxing": "CuO₂, Al₂ at 0.8 Å, CuO₂ at 1.6 Å, CuO₂ at 2.5 Å", "on_the_relaxed_bare_face": "each element's outermost atom lies at a depth of 0.0 Å for Cu, 0.0 Å for O and 0.8 Å for Al", "hse06_gap_eV": 3.5, "r2scan_rvv10_gap_without_spin_orbit_coupling_eV": 2.26, "spin_orbit_coupling_included": true, "bare_ionisation_energy_eV": 6.17, "bare_electron_affinity_eV": 2.67}, "film": {"formula": "ZnSiAs2", "space_group": "I-42d", "lattice_lengths_A": [5.592, 5.592, 10.902], "face": "(100)", "cells_in_the_ending": 1, "outer_planes_before_relaxing": "As₂, Zn₂Si₂ at 1.4 Å, As₄ at 2.8 Å (the cut goes through a plane of As₄, and leaves it partly filled, with As₂)", "on_the_relaxed_bare_face": "each element's outermost atom lies at a depth of 0.0 Å for As, 1.5 Å for Si and 1.6 Å for Zn", "note": "The lattice lengths are the unstrained crystal's, and the bare levels the strained film's.", "hse06_gap_eV": 1.69, "r2scan_rvv10_gap_without_spin_orbit_coupling_eV": 1.37, "spin_orbit_coupling_included": true, "bare_ionisation_energy_eV": 5.33, "bare_electron_affinity_eV": 3.64}, "fit": "1 cell of ZnSiAs₂(100) on 2 of CuAlO₂(10-10), with [010] along [1-210], in 64.0 Å² and 192 atoms; the film is strained by +3.6% and +1.4% in the plane and −2.3% along its normal", "values": {"valence_offset_eV": 1.24, "conduction_offset_eV": -0.57, "work_of_separation_J_per_m2": 0.78, "shortest_distance_across_A": 2.11, "interface_dipole_eV": 0.4, "alignment": "straddling (type I), with the lower conduction edge in ZnSiAs₂ and the higher valence edge in ZnSiAs₂"}, "standard_errors": {}, "definitions": {"valence_offset_eV": "The film's valence edge less the substrate's.", "conduction_offset_eV": "The film's conduction edge less the substrate's.", "work_of_separation_J_per_m2": "The energy to part the interface into two relaxed slabs, with the film still strained.", "shortest_distance_across_A": "The shortest distance between an atom of the substrate and one of the film.", "interface_dipole_eV": "How far joining raises the film's levels against the substrate's, from where a common vacuum level puts them."}, "search": ["the learned potential PET-MAD, with D3's dispersion, relaxed 32 placings, and has a work of separation of 0.77 J/m² for this one", "CuAlO₂ ends, before relaxing and in one cell of its face, in CuO₂, Al₂ at 0.8 Å, CuO₂ at 1.6 Å, CuO₂ at 2.5 Å", "ZnSiAs₂ ends, before relaxing and in one cell of its face, in As₂, Zn₂Si₂ at 1.4 Å, As₄ at 2.8 Å (the cut goes through a plane of As₄, and leaves it partly filled, with As₂)"], "other_endings": [], "bonding": "shortest distance across 2.11 Å (Zn–O, the film's atom first); contacts within 1.17 times their covalent radii and 0.7 Å of both atoms' shortest: Zn–O 3.1 per nm² at 2.11–2.12 Å, As–Al 1.6 per nm² at 2.59 Å, As–Cu 1.6 per nm² at 2.93 Å", "structure": {"cell_A": [[5.667, 0.0, 0.0], [0.0, 11.297, 0.0], [0.0, 0.0, 56.0]], "symbols": "Cu O O Al Al Cu O O Cu O O Al Al Cu O O Cu O O Al Al Cu O O Cu O O Al Al Cu O O Cu O O Al Al Cu O O Cu O O Al Al Cu O O Cu O O Al Al Cu O O Cu O O Al Al Cu O O Cu O O Al Al Cu O O Cu O O Al Al Cu O O Cu O O Al Al Cu O O Cu O O Al Al Cu O O Cu O O Al Al Cu O O Cu O O Al Al Cu O O Cu O O Al Al Cu O O Cu O O Al Al Cu O O As As Zn Zn Si Si As As As As Zn Zn Si Si As As As As Zn Zn Si Si As As As As Zn Zn Si Si As As As As Zn Zn Si Si As As As As Zn Zn Si Si As As As As Zn Zn Si Si As As As As Zn Zn Si Si As As", "substrate_atoms": 128, "positions_from_the_learned_potential_A": [[0.0, 2.82, 7.21], [5.67, 0.96, 7.24], [5.66, 4.68, 7.24], [1.42, 0.2, 8.06], [1.42, 5.44, 8.06], [2.83, 8.47, 8.87], [2.83, 10.34, 8.77], [2.83, 6.6, 8.77], [1.42, 2.82, 9.74], [1.42, 0.97, 9.75], [1.42, 4.68, 9.75], [5.67, 11.27, 10.51], [5.67, 5.67, 10.51], [1.42, 8.47, 11.31], [1.42, 10.32, 11.32], [1.42, 6.62, 11.32], [0.0, 2.82, 12.15], [0.0, 0.96, 12.15], [5.67, 4.69, 12.15], [1.42, 0.0, 12.97], [1.42, 5.65, 12.97], [2.83, 8.47, 13.79], [2.83, 10.33, 13.79], [2.83, 6.61, 13.79], [1.42, 2.82, 14.6], [1.42, 0.96, 14.6], [1.42, 4.69, 14.6], [0.0, 0.0, 15.42], [0.0, 5.65, 15.42], [1.42, 8.47, 16.24], [1.42, 10.33, 16.24], [1.42, 6.61, 16.24], [0.0, 2.82, 17.06], [0.0, 0.96, 17.06], [0.0, 4.69, 17.06], [1.42, 0.0, 17.88], [1.42, 5.65, 17.88], [2.83, 8.47, 18.69], [2.83, 10.33, 18.69], [2.83, 6.61, 18.69], [1.42, 2.82, 19.51], [1.42, 0.96, 19.51], [1.42, 4.69, 19.51], [0.0, 0.0, 20.33], [0.0, 5.65, 20.33], [1.42, 8.47, 21.15], [1.42, 10.34, 21.15], [1.41, 6.61, 21.15], [0.0, 2.82, 22.0], [0.0, 0.97, 21.97], [0.0, 4.68, 21.99], [1.43, 0.02, 22.78], [1.41, 5.64, 22.79], [2.83, 8.51, 23.58], [2.84, 10.36, 23.61], [2.82, 6.65, 23.56], [1.41, 2.84, 24.48], [1.38, 0.96, 24.45], [1.42, 4.73, 24.56], [0.02, 11.12, 25.19], [5.65, 5.78, 25.25], [1.42, 8.53, 26.07], [1.42, 10.38, 26.06], [1.42, 6.63, 26.13], [2.83, 2.82, 7.21], [2.83, 0.96, 7.24], [2.83, 4.68, 7.24], [4.25, 0.2, 8.06], [4.25, 5.44, 8.06], [5.66, 8.47, 8.87], [5.67, 10.34, 8.77], [5.66, 6.6, 8.77], [4.25, 2.82, 9.74], [4.25, 0.97, 9.75], [4.25, 4.68, 9.75], [2.83, 11.27, 10.51], [2.83, 5.67, 10.51], [4.25, 8.47, 11.31], [4.25, 10.32, 11.32], [4.25, 6.62, 11.32], [2.83, 2.82, 12.15], [2.83, 0.96, 12.15], [2.83, 4.69, 12.15], [4.25, 0.0, 12.97], [4.25, 5.65, 12.97], [5.67, 8.47, 13.79], [5.67, 10.33, 13.79], [5.67, 6.61, 13.79], [4.25, 2.82, 14.6], [4.25, 0.96, 14.6], [4.25, 4.69, 14.6], [2.83, 0.0, 15.42], [2.83, 5.65, 15.42], [4.25, 8.47, 16.24], [4.25, 10.33, 16.24], [4.25, 6.61, 16.24], [2.83, 2.82, 17.06], [2.83, 0.96, 17.06], [2.83, 4.69, 17.06], [4.25, 0.0, 17.88], [4.25, 5.65, 17.88], [5.67, 8.47, 18.69], [5.67, 10.33, 18.69], [5.67, 6.61, 18.69], [4.25, 2.82, 19.51], [4.25, 0.96, 19.51], [4.25, 4.69, 19.51], [2.83, 0.0, 20.33], [2.83, 5.65, 20.33], [4.25, 8.47, 21.15], [4.25, 10.34, 21.15], [4.25, 6.61, 21.15], [2.84, 2.83, 22.0], [2.84, 0.98, 21.98], [2.83, 4.68, 21.99], [4.25, 0.02, 22.78], [4.25, 5.64, 22.78], [0.01, 8.46, 23.56], [0.0, 10.3, 23.55], [0.01, 6.62, 23.58], [4.27, 2.83, 24.47], [4.31, 0.93, 24.47], [4.22, 4.73, 24.47], [2.83, 11.27, 25.28], [2.85, 5.84, 25.22], [4.28, 8.48, 26.08], [4.28, 10.36, 26.14], [4.26, 6.63, 26.04], [2.33, 7.14, 48.79], [0.47, 8.93, 48.65], [3.36, 1.08, 47.05], [1.6, 5.45, 47.18], [4.13, 7.92, 47.34], [1.64, 10.57, 47.19], [2.81, 9.11, 45.76], [5.6, 0.57, 46.06], [5.3, 6.26, 46.05], [2.65, 3.42, 46.09], [1.19, 7.63, 44.63], [4.16, 10.6, 44.53], [1.19, 2.08, 44.69], [4.05, 4.82, 44.66], [5.49, 3.47, 43.33], [2.73, 6.29, 43.27], [2.58, 0.65, 43.27], [5.49, 9.12, 43.21], [4.08, 2.05, 41.9], [1.24, 4.89, 41.9], [4.08, 7.71, 41.9], [1.24, 10.53, 41.9], [2.66, 9.12, 40.59], [5.57, 0.64, 40.54], [5.42, 6.3, 40.53], [2.66, 3.47, 40.48], [1.24, 7.7, 39.17], [4.07, 10.54, 39.17], [1.24, 2.06, 39.17], [4.08, 4.88, 39.17], [5.49, 3.47, 37.86], [2.73, 6.29, 37.8], [2.58, 0.65, 37.8], [5.49, 9.12, 37.74], [4.08, 2.05, 36.44], [1.24, 4.89, 36.44], [4.08, 7.71, 36.44], [1.24, 10.53, 36.44], [2.66, 9.12, 35.13], [5.57, 0.64, 35.07], [5.42, 6.3, 35.07], [2.66, 3.47, 35.01], [1.24, 7.7, 33.71], [4.07, 10.54, 33.71], [1.24, 2.06, 33.71], [4.08, 4.88, 33.71], [5.46, 3.45, 32.43], [2.81, 6.42, 32.35], [2.57, 0.56, 32.34], [5.52, 9.14, 32.25], [4.13, 1.91, 31.03], [1.13, 5.05, 31.22], [4.15, 7.79, 30.86], [1.31, 10.43, 30.88], [2.69, 9.05, 29.4], [5.65, 0.58, 29.56], [5.43, 6.25, 29.58], [2.56, 3.53, 30.07], [1.83, 6.68, 28.19], [3.93, 10.88, 28.14], [1.18, 2.37, 28.56], [3.65, 5.01, 28.59], [4.93, 3.39, 27.27], [2.98, 1.73, 27.15]], "relaxed_positions_A": [[0.0, 2.82, 7.21], [5.67, 0.96, 7.24], [5.66, 4.68, 7.24], [1.42, 0.2, 8.06], [1.42, 5.44, 8.06], [2.83, 8.47, 8.87], [2.83, 10.34, 8.77], [2.83, 6.6, 8.77], [1.42, 2.82, 9.74], [1.42, 0.97, 9.75], [1.42, 4.68, 9.75], [5.67, 11.27, 10.51], [5.67, 5.67, 10.51], [1.42, 8.47, 11.31], [1.42, 10.32, 11.32], [1.42, 6.62, 11.32], [0.0, 2.82, 12.15], [0.0, 0.96, 12.15], [5.67, 4.69, 12.15], [1.42, 0.0, 12.97], [1.42, 5.65, 12.97], [2.83, 8.47, 13.79], [2.83, 10.33, 13.79], [2.83, 6.61, 13.79], [1.42, 2.82, 14.6], [1.42, 0.96, 14.6], [1.42, 4.69, 14.6], [0.0, 0.0, 15.42], [0.0, 5.65, 15.42], [1.42, 8.47, 16.24], [1.42, 10.33, 16.24], [1.42, 6.61, 16.24], [0.0, 2.82, 17.06], [0.0, 0.96, 17.06], [0.0, 4.69, 17.06], [1.42, 0.0, 17.88], [1.42, 5.65, 17.88], [2.83, 8.47, 18.69], [2.83, 10.33, 18.69], [2.83, 6.61, 18.69], [1.42, 2.82, 19.51], [1.42, 0.96, 19.51], [1.42, 4.69, 19.51], [0.0, 0.0, 20.33], [0.0, 5.65, 20.33], [1.42, 8.47, 21.14], [1.42, 10.34, 21.15], [1.41, 6.61, 21.15], [-0.0, 2.82, 22.0], [0.0, 0.97, 21.96], [0.0, 4.68, 21.98], [1.43, 0.02, 22.78], [1.41, 5.64, 22.79], [2.83, 8.51, 23.57], [2.85, 10.35, 23.6], [2.82, 6.65, 23.56], [1.41, 2.85, 24.45], [1.39, 0.97, 24.44], [1.42, 4.73, 24.55], [0.03, 11.12, 25.19], [5.65, 5.79, 25.24], [1.42, 8.53, 26.06], [1.43, 10.38, 26.04], [1.42, 6.63, 26.12], [2.83, 2.82, 7.21], [2.83, 0.96, 7.24], [2.83, 4.68, 7.24], [4.25, 0.2, 8.06], [4.25, 5.44, 8.06], [5.66, 8.47, 8.87], [5.67, 10.34, 8.77], [5.66, 6.6, 8.77], [4.25, 2.82, 9.74], [4.25, 0.97, 9.75], [4.25, 4.68, 9.75], [2.83, 11.27, 10.51], [2.83, 5.67, 10.51], [4.25, 8.47, 11.31], [4.25, 10.32, 11.32], [4.25, 6.62, 11.32], [2.83, 2.82, 12.15], [2.83, 0.96, 12.15], [2.83, 4.69, 12.15], [4.25, 0.0, 12.97], [4.25, 5.65, 12.97], [5.67, 8.47, 13.79], [5.67, 10.33, 13.79], [5.67, 6.61, 13.79], [4.25, 2.82, 14.6], [4.25, 0.96, 14.6], [4.25, 4.69, 14.6], [2.83, 0.0, 15.42], [2.83, 5.65, 15.42], [4.25, 8.47, 16.24], [4.25, 10.33, 16.24], [4.25, 6.61, 16.24], [2.83, 2.82, 17.06], [2.83, 0.96, 17.06], [2.83, 4.69, 17.06], [4.25, 0.0, 17.88], [4.25, 5.65, 17.88], [5.67, 8.47, 18.69], [5.67, 10.33, 18.69], [5.67, 6.61, 18.69], [4.25, 2.82, 19.51], [4.25, 0.96, 19.51], [4.25, 4.69, 19.51], [2.83, 0.0, 20.33], [2.83, 5.65, 20.33], [4.25, 8.47, 21.14], [4.25, 10.33, 21.15], [4.25, 6.61, 21.15], [2.84, 2.83, 22.01], [2.84, 0.97, 21.97], [2.83, 4.68, 21.99], [4.26, 0.02, 22.78], [4.25, 5.64, 22.79], [0.01, 8.46, 23.55], [0.01, 10.3, 23.55], [0.01, 6.62, 23.58], [4.28, 2.83, 24.45], [4.3, 0.93, 24.46], [4.23, 4.73, 24.46], [2.83, 11.27, 25.27], [2.84, 5.84, 25.21], [4.28, 8.49, 26.06], [4.28, 10.36, 26.13], [4.25, 6.64, 26.02], [2.33, 7.15, 48.79], [0.47, 8.93, 48.65], [3.35, 1.08, 47.05], [1.6, 5.45, 47.19], [4.13, 7.93, 47.35], [1.64, 10.57, 47.19], [2.81, 9.11, 45.77], [5.6, 0.57, 46.07], [5.3, 6.26, 46.06], [2.65, 3.42, 46.1], [1.19, 7.64, 44.64], [4.16, 10.6, 44.53], [1.19, 2.08, 44.7], [4.04, 4.82, 44.67], [5.49, 3.47, 43.33], [2.73, 6.3, 43.27], [2.58, 0.65, 43.27], [5.49, 9.12, 43.21], [4.07, 2.05, 41.91], [1.24, 4.89, 41.91], [4.07, 7.71, 41.91], [1.24, 10.53, 41.91], [2.66, 9.12, 40.6], [5.57, 0.65, 40.54], [5.41, 6.3, 40.54], [2.66, 3.47, 40.48], [1.24, 7.7, 39.18], [4.07, 10.54, 39.18], [1.24, 2.06, 39.18], [4.07, 4.88, 39.18], [5.49, 3.47, 37.87], [2.73, 6.3, 37.81], [2.58, 0.65, 37.81], [5.49, 9.12, 37.75], [4.07, 2.05, 36.44], [1.24, 4.89, 36.44], [4.07, 7.71, 36.45], [1.24, 10.53, 36.44], [2.66, 9.12, 35.14], [5.57, 0.65, 35.08], [5.41, 6.3, 35.08], [2.66, 3.47, 35.02], [1.24, 7.7, 33.71], [4.07, 10.54, 33.71], [1.24, 2.06, 33.71], [4.07, 4.88, 33.71], [5.45, 3.45, 32.44], [2.81, 6.42, 32.35], [2.57, 0.57, 32.34], [5.53, 9.14, 32.25], [4.11, 1.93, 31.02], [1.11, 5.08, 31.22], [4.16, 7.79, 30.87], [1.31, 10.43, 30.88], [2.68, 9.04, 29.4], [5.64, 0.57, 29.57], [5.42, 6.27, 29.57], [2.54, 3.54, 30.07], [1.83, 6.71, 28.19], [3.92, 10.84, 28.16], [1.18, 2.36, 28.57], [3.62, 5.02, 28.59], [4.9, 3.37, 27.26], [2.99, 1.71, 27.19]], "largest_force_eV_per_A": 0.032}, "notes_on_the_results": {"known_limit": "Our DFT code often warns that a k-mesh, which is shifted off Γ, lacks the crystal's symmetry. For 107 bulk crystals with that warning, the HSE06 gaps were within 0.1 eV of VASP's. Its effect on the slabs is untested. ", "warnings": ["ZnSiAs₂'s bare levels, and so the dipole, are those of its partly filled plane, and may be far from a real surface's. So may the line-up, where the crystals hardly bond.", "Alone, the slab of ZnSiAs₂ has rearranged, moving an atom of Zn by 1.2 Å, much as in the joined cell. Its bare levels are that slab's, and the work is measured against it."]}, "run_times": ["structure search with the learned potential PET-MAD and D3 (192 atoms): 441 s on 16 vCPUs (AMD EPYC).", "r²SCAN+rVV10 potentials and edges of a bulk crystal in our DFT code, 2 runs (8 atoms): 6 to 8 s each on 16 vCPUs (AMD EPYC, Intel Xeon).", "HSE06 band edges of a bulk crystal in our DFT code, 2 runs (8 atoms): 10 to 18 s each on 16 vCPUs (Intel Xeon).", "r²SCAN+rVV10 relaxation of a slab in our DFT code, 3 runs (64 to 192 atoms): 69 to 312 s each on 16 vCPUs (AMD EPYC).", "r²SCAN+rVV10 single point of a slab in our DFT code, 3 runs (64 to 192 atoms): 38 to 235 s each on 16 vCPUs (AMD EPYC, Intel Xeon)."]}